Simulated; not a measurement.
{"series": "Paramagnetic Au on a cation's site, where that cation's formal charge and the defect's charge add to +6, with S = 1/2", "what_changes": "the host or the site, and with them perhaps the atom that holds the spin", "about": "These values are gathered from the members' own records, and the series may have further members that aren't given here. A pair of members is compared in the methods that have both. The methods disagree on it if two put it in opposite orders, each by more than any stated margin, and it's otherwise too close to tell if one is within that margin. Signs are counted likewise. A percentage is null where the mean size is within the margin. Agreement between methods doesn't show that they're right.", "quantities": [{"quantity": "the isotropic hyperfine coupling of ¹⁹⁷Au, in MHz", "methods_and_checks": ["These are calculated by DFT in VASP, in HSE06, a dielectric-dependent PBE0, r²SCAN and PBEsol, all at HSE06's static structure, with no spin–orbit coupling. Even in the hybrids, a small isotropic part can be off by tens of per cent or more for that reason, as each record's tests on radicals show. Each cell has one k-point. For the same spin density a coupling goes as 1/S. Against measured couplings, HSE06's median error in size was 7% for nuclei other than transition-metal guests' own, which passed our check, and 39% for those, which missed it: d³ and d⁵ ions were too small, and the d⁷ and d⁸ ions of Co, Ni and Cu too large."], "members": [{"member": "Au_Hf(+2) in monoclinic HfO₂", "HSE06": -3.27, "DD-PBE0": -3.05, "r²SCAN": -3.16, "PBEsol": -2.34}, {"member": "Au_Zr(+2) in monoclinic ZrO₂", "note": "a small coupling of Zr is rough", "HSE06": -2.74, "DD-PBE0": -2.48, "r²SCAN": -2.89, "PBEsol": -2.73}], "agreement": {"margin": 1.0, "all methods": {"on_each_member's_sign": {"agree": 2, "disagree": 0}, "on_each_pair's_order": {"agree": 0, "disagree": 0, "too_close_to_tell": 1}}, "DD-PBE0 against HSE06": {"on_each_member's_sign": {"agree": 2, "disagree": 0}, "on_each_pair's_order": {"agree": 0, "disagree": 0, "too_close_to_tell": 1}, "mean_difference": 0.24, "mean_absolute_difference_as_percent_of_the_mean_size": 8.0, "mean_absolute_difference_in_changes_between_members_as_percent_of_their_mean_size": null}, "r²SCAN against HSE06": {"on_each_member's_sign": {"agree": 2, "disagree": 0}, "on_each_pair's_order": {"agree": 0, "disagree": 0, "too_close_to_tell": 1}, "mean_difference": -0.02, "mean_absolute_difference_as_percent_of_the_mean_size": 4.3, "mean_absolute_difference_in_changes_between_members_as_percent_of_their_mean_size": null}, "PBEsol against HSE06": {"on_each_member's_sign": {"agree": 2, "disagree": 0}, "on_each_pair's_order": {"agree": 0, "disagree": 0, "too_close_to_tell": 1}, "mean_difference": 0.47, "mean_absolute_difference_as_percent_of_the_mean_size": 15.6, "mean_absolute_difference_in_changes_between_members_as_percent_of_their_mean_size": null}}}, {"quantity": "the net spin in the space that is nearer to the guest than to any other atom, in electrons", "methods_and_checks": ["These are calculated by DFT in VASP, in HSE06, a dielectric-dependent PBE0, r²SCAN and PBEsol, all at HSE06's static structure, with no spin–orbit coupling. Even in the hybrids, a small isotropic part can be off by tens of per cent or more for that reason, as each record's tests on radicals show. Each cell has one k-point. For the same spin density a coupling goes as 1/S. Against measured couplings, HSE06's median error in size was 7% for nuclei other than transition-metal guests' own, which passed our check, and 39% for those, which missed it: d³ and d⁵ ions were too small, and the d⁷ and d⁸ ions of Co, Ni and Cu too large."], "members": [{"member": "Au_Hf(+2) in monoclinic HfO₂", "HSE06": -0.002, "DD-PBE0": -0.002, "r²SCAN": -0.002, "PBEsol": -0.003}, {"member": "Au_Zr(+2) in monoclinic ZrO₂", "note": "a small coupling of Zr is rough", "HSE06": -0.003, "DD-PBE0": -0.003, "r²SCAN": -0.004, "PBEsol": -0.004}], "agreement": {"margin": 0.02, "all methods": {"on_each_member's_sign": {"agree": 0, "disagree": 0, "too_close_to_tell": 2}, "on_each_pair's_order": {"agree": 0, "disagree": 0, "too_close_to_tell": 1}}, "DD-PBE0 against HSE06": {"on_each_member's_sign": {"agree": 0, "disagree": 0, "too_close_to_tell": 2}, "on_each_pair's_order": {"agree": 0, "disagree": 0, "too_close_to_tell": 1}, "mean_difference": 0.0, "mean_absolute_difference_as_percent_of_the_mean_size": null, "mean_absolute_difference_in_changes_between_members_as_percent_of_their_mean_size": null}, "r²SCAN against HSE06": {"on_each_member's_sign": {"agree": 0, "disagree": 0, "too_close_to_tell": 2}, "on_each_pair's_order": {"agree": 0, "disagree": 0, "too_close_to_tell": 1}, "mean_difference": -0.0005, "mean_absolute_difference_as_percent_of_the_mean_size": null, "mean_absolute_difference_in_changes_between_members_as_percent_of_their_mean_size": null}, "PBEsol against HSE06": {"on_each_member's_sign": {"agree": 0, "disagree": 0, "too_close_to_tell": 2}, "on_each_pair's_order": {"agree": 0, "disagree": 0, "too_close_to_tell": 1}, "mean_difference": -0.001, "mean_absolute_difference_as_percent_of_the_mean_size": null, "mean_absolute_difference_in_changes_between_members_as_percent_of_their_mean_size": null}}}]}